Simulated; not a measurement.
{"property": "how strain changes a point defect's energies", "host": "α-Al2O3", "formula": "Al2O3", "defect": "C on a site of Al paired with Ga on a site of Al", "symbol": "C_Al–Ga_Al", "method": "Plane-wave PAW DFT, in a supercell of 190 sites with one k-point away from Γ, Gaussian smearing of 0.01 eV and no symmetry, at 0 K and without vibrations, dispersion or spin–orbit coupling. Each charge starts from its own lowest site, structure and spin, which a search of many sites, rebonded shapes and random moves had found in r²SCAN and HSE06, without strain and with an older build. HSE06 relaxed the atoms to 0.005 eV/Å without strain, and to 0.01 at each strain of the series. DD-r²SCAN and r²SCAN each moved the atoms again, without strain. Each method has its own lattice and elastic constants, and its cutoff's middle is 510 eV in HSE06, 570 eV in DD-r²SCAN and 570 eV in r²SCAN. DD-r²SCAN is a dielectric-dependent global hybrid on r²SCAN, whose 32.2% of exact exchange is the inverse of r²SCAN's optical permittivity. G₀W₀ gives only the slope of the host's gap, on r²SCAN's orbitals and lattice and among 4×4×4 k-points. Each relaxed cell was searched for lower electronic states, with an open shell's net spin held. A strained one starts from the unstrained structure and magnetic order, so another form may come lower under strain. Dipoles come from the stress less the perfect supercell's, averaged over the defect's own symmetry. Charged formation energies have Kumagai and Oba's correction, with r²SCAN's static permittivity and its slope in the strain. Their dipoles take the band edge's own slope, in place of the program's estimated offset.", "known_error": "Against measurements, and as a share of their mean size, HSE06 missed the volumes of 12 dopants in Si, Ge, GaAs and diamond by 20% on average, the pressure shifts of 16 levels in Si, Ge, GaAs and InP by 19%, and the traceless dipoles of 6 defects in Si and diamond by 26%, with every clear sign right. Most of those levels' shifts are largely the band's own. No other host was checked, and so no oxide or nitride.", "definitions": "Strain and stress are positive in tension. The conventional cell's a lies along x and its b in the plane of x and y, and tensors are listed as xx, yy, zz, yz, xz and xy. The elastic dipole is minus the formation energy's slope in the strain, with the atoms' chemical potentials fixed. The relaxation volume is that energy's slope in the pressure, where 1 Å³ is 6.24 meV/GPa. It's the crystal's change of volume at a fixed number of sites. An atom's listed neighbours are only its nearest, and may leave out bonds that are over about a tenth longer. A charged defect's values depend on where its electrons go, and have the Fermi level tied to the valence band's top unless they name the conduction band. Where a strain splits either edge, dipoles and slopes take its mean, while the series takes the highest valence state and the lowest conduction one. Under biaxial strain the crystal is a film on the named plane with a free face, and under uniaxial stress a bar along the named direction with free sides, both by linear elasticity. Slopes are for the printed orientation under each equivalent plane or direction. The series takes at each sign the one that lowers the energy most, as if the defect could turn. Each charge is oriented and turned by itself, so the difference of two charges' printed slopes needn't be a level's. The values hold only for the printed form and its copies under the host's symmetry. Any form on an unlike site or along an unlike bond wasn't strained, though it can lie close in energy and have slopes of the other sign.", "notes": ["By the search it can also take the charge -5, -4 and -1, at which it wasn't strained.", "All the methods share a supercell and k-point that needn't have the host's symmetry. Where an unpaired electron has nearly equal orbitals to choose from, that can pick one or turn the dipole."], "host_crystal": {"space_group": "R-3c", "a_b_c_Å": {"HSE06": [4.753, 4.753, 12.98], "DD-r²SCAN": [4.719, 4.719, 12.89], "r²SCAN": [4.759, 4.759, 12.996]}, "volume_per_atom_Å3": {"HSE06": 8.46, "DD-r²SCAN": 8.29, "r²SCAN": 8.5}, "bulk_modulus_GPa": {"HSE06": 258, "DD-r²SCAN": 277, "r²SCAN": 255}, "elastic_constants_in_HSE06_GPa": {"C11": 500, "C12": 166, "C13": 121, "C14": 21, "C24": -21, "C33": 503, "C44": 150, "C56": 21, "C66": 167}, "band_gap_eV": {"HSE06": 8.17, "DD-r²SCAN": 10.51, "r²SCAN": 7.15}, "gap_under_pressure_meV_per_GPa": {"HSE06": 51.3, "DD-r²SCAN": 50.2, "r²SCAN": 49.6, "G₀W₀": 56.8}, "dipole_to_add_per_unit_charge_for_the_conduction_band_in_HSE06_eV": [17.6, 17.6, 5.3, 0.0, 0.0, 0.0]}, "states": [{"charge": 3, "net_spin_μB": 2, "structure_in_HSE06": {"point_group_within_0.04_Å": "1", "in_words": "One Ga has 5 O at 1.83 to 2.10 Å, and lies 0.19 Å from a site of Al, which in the perfect crystal has 6 neighbours at a mean 1.91 Å. One C has 3 O at 1.28 to 1.29 Å, and lies 0.82 Å from a site of Al, which in the perfect crystal has 6 neighbours at a mean 1.91 Å. The host's other largest moves are O by 0.41 Å, O by 0.38 Å, O by 0.36 Å and O by 0.30 Å. The largest moments, in μB, are 0.72 on O and 0.66 on O.", "nearest_atoms_Å": ["Ga 0.04 1.36 -0.73", "C -0.04 -1.36 0.73", "O -0.69 -0.26 0.77", "O 1.25 -1.36 0.75", "O -0.68 -2.49 0.67", "O 0.69 -0.13 -1.56", "O 0.92 2.84 -1.44", "O -1.73 1.46 -1.39", "O 1.40 1.40 0.77", "O -0.78 2.57 0.78", "O -1.64 -1.41 -1.62", "O 0.82 -2.74 -1.64"]}, "Bader_charges_and_volumes_in_HSE06": "Ga +2.04 e and 7.0 Å³; C +2.39 e and 2.5 Å³; the perfect host's Al +2.59 e and 3.1 Å³; the perfect host's O -1.72 e and 12.0 Å³", "elastic_dipole_eV": {"HSE06": [3.0, 3.0, 34.8, -2.8, -0.4, 0.8], "DD-r²SCAN": [2.7, 2.9, 36.3, -2.7, 0.4, 0.6], "r²SCAN": [1.7, 2.0, 34.3, -1.7, -0.5, 0.8]}, "relaxation_volume_Å3": {"HSE06": 8.9, "DD-r²SCAN": 8.5, "r²SCAN": 8.4}, "relaxation_volume_with_the_Fermi_level_at_the_conduction_band_Å3": {"HSE06": 33.6, "DD-r²SCAN": 32.6, "r²SCAN": 32.3}, "slopes_of_the_formation_energy": {"meV_per_%_of_biaxial_strain": {"(0 0 1)": {"HSE06": 108, "DD-r²SCAN": 119, "r²SCAN": 125}}, "meV_per_%_of_strain_under_uniaxial_stress": {"[1 0 0]": {"HSE06": 33, "DD-r²SCAN": 38, "r²SCAN": 43}, "[0 1 0]": {"HSE06": 50, "DD-r²SCAN": 50, "r²SCAN": 54}, "[1 1 0]": {"HSE06": 31, "DD-r²SCAN": 38, "r²SCAN": 36}}}}, {"charge": 2, "net_spin_μB": 1, "structure_in_HSE06": {"point_group_within_0.04_Å": "1", "in_words": "One C lies between the sites, with 3 O at 1.28 to 1.29 Å. One Ga has 3 O at 1.81 to 1.89 Å and 2 O at 2.05 to 2.11 Å, and lies 0.18 Å from a site of Al, which in the perfect crystal has 6 neighbours at a mean 1.91 Å. A site of Al, which in the perfect crystal has 6 neighbours at a mean 1.91 Å, is empty, with 3 O at 1.54 to 1.57 Å and 3 O at 2.07 to 2.23 Å from its middle. The host's other largest moves are O by 0.42 Å, O by 0.38 Å and O by 0.35 Å. The largest moments, in μB, are 0.70 on O.", "nearest_atoms_Å": ["C 0.01 -0.91 0.78", "Ga -0.04 1.80 -0.71", "O 0.66 0.20 0.84", "O 0.65 -2.03 0.77", "O -1.28 -0.91 0.79", "O -0.76 0.35 -1.52", "O -0.94 3.29 -1.41", "O 1.72 1.91 -1.37", "O -1.42 1.85 0.80", "O 1.54 -0.93 -1.53", "O 0.76 3.02 0.81", "O -0.83 -2.29 -1.59"]}, "Bader_charges_and_volumes_in_HSE06": "C +2.40 e and 2.5 Å³; Ga +2.04 e and 7.0 Å³", "elastic_dipole_eV": {"HSE06": [2.3, 0.5, 26.9, -1.3, -2.3, -0.6], "DD-r²SCAN": [1.8, 0.3, 27.6, -0.8, -2.6, -0.4], "r²SCAN": [1.4, -0.1, 26.6, -1.2, -1.6, -0.9]}, "relaxation_volume_Å3": {"HSE06": 6.5, "DD-r²SCAN": 6.1, "r²SCAN": 6.2}, "relaxation_volume_with_the_Fermi_level_at_the_conduction_band_Å3": {"HSE06": 23.0, "DD-r²SCAN": 22.2, "r²SCAN": 22.1}, "slopes_of_the_formation_energy": {"meV_per_%_of_biaxial_strain": {"(0 0 1)": {"HSE06": 101, "DD-r²SCAN": 112, "r²SCAN": 112}}, "meV_per_%_of_strain_under_uniaxial_stress": {"[1 0 0]": {"HSE06": 22, "DD-r²SCAN": 28, "r²SCAN": 28}, "[0 1 0]": {"HSE06": 39, "DD-r²SCAN": 45, "r²SCAN": 38}, "[1 1 0]": {"HSE06": 46, "DD-r²SCAN": 45, "r²SCAN": 53}}}}, {"charge": 1, "net_spin_μB": 0, "structure_in_HSE06": {"point_group_within_0.1_Å": "1", "in_words": "One C lies between the sites, with 3 O at 1.28 to 1.29 Å. One Ga has 3 O at 1.80 to 1.89 Å and 2 O at 2.06 to 2.10 Å, and lies 0.17 Å from a site of Al, which in the perfect crystal has 6 neighbours at a mean 1.91 Å. A site of Al, which in the perfect crystal has 6 neighbours at a mean 1.91 Å, is empty, with 3 O at 1.57 to 1.58 Å and 3 O at 2.08 to 2.12 Å from its middle. The host's other largest moves are O by 0.40 Å, O by 0.38 Å and O by 0.37 Å.", "nearest_atoms_Å": ["C 0.02 -0.91 0.80", "Ga -0.05 1.81 -0.72", "O -1.27 -0.92 0.82", "O 0.67 -2.03 0.82", "O 0.66 0.20 0.85", "O -0.78 0.38 -1.52", "O -0.95 3.29 -1.42", "O 1.72 1.92 -1.38", "O -1.43 1.85 0.80", "O 0.76 3.02 0.80", "O 1.57 -0.91 -1.51", "O -0.76 -2.25 -1.52"]}, "Bader_charges_and_volumes_in_HSE06": "C +2.40 e and 2.5 Å³; Ga +2.03 e and 7.0 Å³", "elastic_dipole_eV": {"HSE06": [1.5, 2.1, 19.9, 0.3, 0.0, 0.2], "DD-r²SCAN": [1.0, 1.5, 20.0, 0.3, 0.0, 0.2], "r²SCAN": [1.3, 1.9, 19.5, 0.3, 0.0, 0.2]}, "relaxation_volume_Å3": {"HSE06": 5.1, "DD-r²SCAN": 4.6, "r²SCAN": 5.0}, "relaxation_volume_with_the_Fermi_level_at_the_conduction_band_Å3": {"HSE06": 13.3, "DD-r²SCAN": 12.6, "r²SCAN": 13.0}, "slopes_of_the_formation_energy": {"meV_per_%_of_biaxial_strain": {"(0 0 1)": {"HSE06": 60, "DD-r²SCAN": 72, "r²SCAN": 60}}, "meV_per_%_of_strain_under_uniaxial_stress": {"[1 0 0]": {"HSE06": 25, "DD-r²SCAN": 29, "r²SCAN": 25}, "[0 1 0]": {"HSE06": 21, "DD-r²SCAN": 26, "r²SCAN": 21}, "[1 1 0]": {"HSE06": 17, "DD-r²SCAN": 21, "r²SCAN": 17}}}}], "levels": [{"transition": "(+3/+2)", "notes": ["In r²SCAN it lies outside the gap."], "above_the_valence_band_eV": {"HSE06": 0.26, "DD-r²SCAN": 1.26, "r²SCAN": -0.35}, "growth_of_its_distance_from_the_valence_band_meV_per_GPa": {"HSE06": -15, "DD-r²SCAN": -15, "r²SCAN": -14}, "growth_of_its_distance_from_the_conduction_band_meV_per_GPa": {"HSE06": 66, "DD-r²SCAN": 65, "r²SCAN": 63}}, {"transition": "(+2/+1)", "above_the_valence_band_eV": {"HSE06": 0.65, "DD-r²SCAN": 1.68, "r²SCAN": 0.04}, "growth_of_its_distance_from_the_valence_band_meV_per_GPa": {"HSE06": -9, "DD-r²SCAN": -9, "r²SCAN": -8}, "growth_of_its_distance_from_the_conduction_band_meV_per_GPa": {"HSE06": 60, "DD-r²SCAN": 60, "r²SCAN": 57}}], "agreement_of_the_methods": "Each of the defect's volumes and slopes has 3 methods. Of the 22 that aren't close to zero, they agree on every sign, and their range is a median 12% of the largest size. They agree on the order of the charges' volumes.", "series_in_HSE06": {"hydrostatic_pressure": {"volume_change_%": [-1.5, 0.0, 1.5], "pressure_GPa": [3.99, 0.0, -3.74], "band_gap_eV": [8.369, 8.17, 7.973], "charge_+3": {"change_in_formation_energy_meV": [210, 0, -217], "the_same_at_the_conduction_band_meV": [807, 0, -808], "mean_distance_from_Ga_to_its_4_nearest_O_Å": [1.896, 1.904, 1.913], "mean_distance_from_C_to_its_3_nearest_O_Å": [1.287, 1.288, 1.29]}, "charge_+2": {"change_in_formation_energy_meV": [155, 0, -162], "the_same_at_the_conduction_band_meV": [553, 0, -556], "mean_distance_from_C_to_its_3_nearest_O_Å": [1.287, 1.289, 1.29], "mean_distance_from_Ga_to_its_3_nearest_O_Å": [1.849, 1.856, 1.864]}, "charge_+1": {"change_in_formation_energy_meV": [121, 0, -129], "the_same_at_the_conduction_band_meV": [320, 0, -326], "mean_distance_from_C_to_its_3_nearest_O_Å": [1.288, 1.289, 1.29], "mean_distance_from_Ga_to_its_3_nearest_O_Å": [1.845, 1.852, 1.86]}, "(+3/+2)_above_the_valence_band_eV": [0.202, 0.258, 0.313], "(+2/+1)_above_the_valence_band_eV": [0.618, 0.652, 0.685]}, "biaxial_strain_on_(0 0 1)": {"strain_%": [-2.0, -1.0, 0.0, 1.0, 2.0], "stress_GPa": [-13.01, -6.29, 0.0, 5.88, 11.37], "volume_change_per_unit_strain": 1.52, "band_gap_eV": [8.594, 8.408, 8.17, 7.843, 7.519], "rise_of_the_valence_top_beyond_its_mean_slope_meV": [222, 88, 0, -2, -6], "charge_+3": {"change_in_formation_energy_meV": [392, 142, 0, 85, 132], "the_same_at_the_conduction_band_meV": [1664, 856, 0, -896, -1821], "mean_distance_from_Ga_to_its_4_nearest_O_Å": [1.887, 1.896, 1.904, 1.913, 1.922], "mean_distance_from_C_to_its_3_nearest_O_Å": [1.284, 1.286, 1.288, 1.29, 1.292]}, "charge_+2": {"change_in_formation_energy_meV": [196, 64, 0, 83, 135], "the_same_at_the_conduction_band_meV": [1044, 540, 0, -571, -1167], "mean_distance_from_C_to_its_3_nearest_O_Å": [1.284, 1.286, 1.289, 1.291, 1.293], "mean_distance_from_Ga_to_its_3_nearest_O_Å": [1.84, 1.848, 1.856, 1.865, 1.874]}, "charge_+1": {"change_in_formation_energy_meV": [69, 20, 0, 48, 74], "the_same_at_the_conduction_band_meV": [493, 258, 0, -279, -577], "mean_distance_from_C_to_its_3_nearest_O_Å": [1.284, 1.286, 1.289, 1.291, 1.293], "mean_distance_from_Ga_to_its_3_nearest_O_Å": [1.835, 1.844, 1.852, 1.861, 1.87]}, "(+3/+2)_above_the_valence_band_eV": [0.062, 0.18, 0.258, 0.256, 0.261], "(+2/+1)_above_the_valence_band_eV": [0.525, 0.608, 0.652, 0.617, 0.591]}, "uniaxial_stress_along_[1 0 0]_unless_another_is_named": {"strain_%": [-1.0, 0.0, 1.0], "stress_GPa": [-4.3, 0.0, 4.23], "volume_change_per_unit_strain": 0.53, "band_gap_eV": [8.242, 8.17, 8.053], "rise_of_the_valence_top_beyond_its_mean_slope_meV": [40, 0, 0], "charge_+3": {"direction": ["[0 1 0]", null, "[1 1 0]"], "change_in_formation_energy_meV": [67, 0, 25], "the_same_at_the_conduction_band_meV": [283, 0, -326], "mean_distance_from_Ga_to_its_4_nearest_O_Å": [1.902, 1.904, 1.905], "mean_distance_from_C_to_its_3_nearest_O_Å": [1.288, 1.288, 1.289]}, "charge_+2": {"direction": ["[1 1 0]", null, "[1 0 0]"], "change_in_formation_energy_meV": [31, 0, 12], "the_same_at_the_conduction_band_meV": [175, 0, -222], "mean_distance_from_C_to_its_3_nearest_O_Å": [1.288, 1.289, 1.289], "mean_distance_from_Ga_to_its_3_nearest_O_Å": [1.855, 1.856, 1.861]}, "charge_+1": {"direction": ["[1 0 0]", null, "[1 1 0]"], "change_in_formation_energy_meV": [11, 0, 11], "the_same_at_the_conduction_band_meV": [83, 0, -106], "mean_distance_from_C_to_its_3_nearest_O_Å": [1.288, 1.289, 1.289], "mean_distance_from_Ga_to_its_3_nearest_O_Å": [1.848, 1.852, 1.854]}, "(+3/+2)_above_the_valence_band_eV": [0.222, 0.258, 0.246], "(+2/+1)_above_the_valence_band_eV": [0.632, 0.652, 0.65]}}, "run_times": ["HSE06 relaxation and search for lower states of the perfect supercell, in the DFT code (190 atoms): 35 s on one H200.", "HSE06 relaxation and search for lower states, in the DFT code, 3 runs (190 atoms): 33 to 39 s each on one H100.", "HSE06 relaxations and searches for lower states under strain of the perfect supercell, in the DFT code (190 atoms): 43 s on one H100.", "HSE06 relaxations and searches for lower states under strain of the perfect supercell, in the DFT code, 4 runs (190 atoms): 38 to 74 s each on one H200.", "HSE06 relaxations and searches for lower states under strain, in the DFT code, 3 runs (190 atoms): 178 to 182 s each on one H100.", "DD-r²SCAN relaxation and search for lower states of the perfect supercell, in the DFT code (190 atoms): 36 s on one H200.", "DD-r²SCAN relaxation and search for lower states, in the DFT code, 3 runs (190 atoms): 34 to 62 s each on one H100.", "r²SCAN relaxation and search for lower states of the perfect supercell, in the DFT code (190 atoms): 118 s on 8 vCPUs (AMD EPYC).", "r²SCAN relaxation and search for lower states, in the DFT code, 3 runs (190 atoms): 179 to 339 s each on 8 vCPUs (AMD EPYC 9755)."]}